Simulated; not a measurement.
{"material": "amorphous Al₆₈Si₂₆Ti₆ oxide", "family": "silicate, aluminate and oxynitride glasses", "design": {"Al": 68, "Mg": 0, "Sr": 0, "La": 0, "Y": 0, "Sc": 0, "Ta": 0, "Ti": 6, "nitrogen": 0}, "nominal_atomic_percent": {"Al": 25.56, "Si": 9.77, "Ti": 2.26, "O": 62.41}, "method": "One small cell of this glass, which a learned potential quenched from the melt. r²SCAN in the DFT code relaxed the atoms without spin, in a cell whose volume the potential had set, and HSE06 was run on the result. A gap lies between a cell's highest filled and lowest empty levels at Γ, so tail and defect states count. The formation energy is from the elements' crystals and O₂ and N₂ molecules, with no correction. The quench is many orders of magnitude faster than any real melt's, and the glass has no hydrogen or pores, so a deposited film may be denser or lighter. This composition may crystallise or unmix when it is really melted.", "check_against_measurements": "None of these values has been checked against measurements.", "atoms_in_the_cell": {"Al": 20, "O": 48, "Si": 7, "Ti": 2}, "shows_crystalline_order": false, "formation_energy_ev_per_atom": -3.068, "r2scan_gap_ev": 3.699, "hse06_gap_ev": 5.087, "relaxation": {"converged": true, "steps": 9, "energy_change_ev": -0.079, "largest_force_left_ev_per_angstrom": 0.006}, "structure_from_the_learned_potential": {"cubic_cell_side_angstrom": 9.853, "positions_angstrom": {"Al": [[4.517, 8.926, 8.508], [2.122, 4.924, 1.082], [5.288, 0.8, 2.793], [1.324, 4.281, 3.774], [4.489, 6.54, 0.79], [7.035, 7.171, 9.794], [7.993, 9.068, 3.151], [9.485, 6.517, 2.216], [2.521, 6.398, 8.025], [6.822, 4.889, 2.297], [3.5, 5.726, 5.528], [0.296, 5.899, 6.477], [3.781, 1.858, 0.263], [9.327, 7.644, 8.982], [7.254, 0.115, 8.336], [0.306, 8.58, 4.555], [0.297, 0.353, 7.254], [1.865, 9.727, 0.131], [7.793, 0.967, 5.452], [7.343, 5.269, 7.307]], "O": [[6.983, 0.351, 2.32], [5.256, 7.749, 9.604], [3.269, 7.986, 7.679], [0.701, 6.59, 8.148], [3.071, 4.474, 4.318], [5.544, 4.473, 3.381], [0.549, 4.3, 5.341], [2.041, 1.514, 0.863], [0.533, 2.095, 7.0], [5.165, 1.772, 1.33], [0.928, 3.799, 0.511], [0.589, 9.315, 8.812], [3.691, 5.075, 7.193], [7.87, 8.766, 9.459], [7.03, 7.915, 4.038], [8.866, 6.761, 0.642], [4.101, 9.421, 2.824], [1.072, 9.145, 6.083], [7.275, 1.655, 9.143], [7.778, 6.656, 8.251], [3.878, 3.057, 8.889], [5.739, 9.671, 7.602], [4.184, 7.282, 5.211], [4.267, 2.169, 3.828], [2.032, 8.314, 3.971], [8.383, 0.228, 6.98], [8.247, 2.632, 5.511], [6.18, 5.968, 1.053], [9.329, 1.529, 1.201], [1.011, 2.802, 2.98], [7.525, 3.482, 1.625], [1.976, 8.527, 1.345], [3.014, 5.921, 9.735], [8.151, 5.725, 3.225], [1.109, 5.568, 2.516], [9.267, 7.0, 5.303], [4.675, 2.794, 6.352], [1.961, 6.401, 6.086], [6.107, 0.941, 4.823], [9.001, 4.548, 7.193], [3.65, 0.362, 5.743], [8.884, 0.058, 4.421], [3.499, 0.235, 9.334], [6.975, 5.737, 5.671], [9.473, 8.118, 2.9], [3.71, 6.867, 2.3], [6.08, 4.342, 7.989], [3.41, 3.918, 1.824]], "Si": [[4.148, 3.745, 3.248], [7.751, 6.62, 4.62], [2.982, 8.293, 2.6], [0.78, 2.459, 1.412], [9.501, 3.239, 6.283], [4.63, 3.77, 7.686], [4.674, 1.532, 5.377]], "Ti": [[7.481, 1.819, 1.036], [2.98, 8.491, 5.775]]}}, "structure_relaxed_by_dft": {"cubic_cell_side_angstrom": 9.853, "positions_angstrom": {"Al": [[4.507, 8.942, 8.496], [2.112, 4.925, 1.079], [5.277, 0.786, 2.742], [1.321, 4.262, 3.774], [4.483, 6.553, 0.784], [7.013, 7.169, 9.778], [7.967, 9.075, 3.174], [9.48, 6.516, 2.222], [2.514, 6.418, 8.012], [6.828, 4.874, 2.278], [3.5, 5.715, 5.518], [0.292, 5.904, 6.478], [3.784, 1.861, 0.255], [9.32, 7.654, 8.999], [7.255, 0.132, 8.359], [0.302, 8.59, 4.551], [0.307, 0.356, 7.259], [1.856, 9.75, 0.138], [7.809, 0.974, 5.486], [7.361, 5.245, 7.325]], "O": [[6.97, 0.343, 2.307], [5.24, 7.754, 9.588], [3.259, 8.0, 7.657], [0.695, 6.62, 8.141], [3.084, 4.456, 4.314], [5.549, 4.446, 3.363], [0.546, 4.303, 5.341], [2.051, 1.533, 0.873], [0.551, 2.095, 7.009], [5.172, 1.791, 1.316], [0.912, 3.809, 0.518], [0.586, 9.331, 8.818], [3.736, 5.082, 7.181], [7.859, 8.764, 9.478], [7.013, 7.897, 4.044], [8.866, 6.747, 0.643], [4.097, 9.408, 2.778], [1.07, 9.138, 6.081], [7.269, 1.679, 9.159], [7.767, 6.667, 8.236], [3.885, 3.067, 8.89], [5.738, 9.711, 7.63], [4.174, 7.282, 5.194], [4.283, 2.15, 3.819], [2.029, 8.302, 3.97], [8.392, 0.232, 7.008], [8.241, 2.645, 5.555], [6.173, 5.984, 1.065], [9.343, 1.505, 1.199], [0.995, 2.79, 2.983], [7.542, 3.508, 1.555], [1.962, 8.535, 1.342], [2.999, 5.932, 9.728], [8.145, 5.716, 3.222], [1.104, 5.562, 2.531], [9.259, 6.996, 5.302], [4.709, 2.777, 6.366], [1.971, 6.376, 6.102], [6.133, 0.935, 4.856], [9.03, 4.554, 7.212], [3.662, 0.355, 5.719], [8.874, 0.065, 4.43], [3.492, 0.236, 9.342], [6.985, 5.702, 5.68], [9.448, 8.119, 2.909], [3.686, 6.859, 2.288], [6.101, 4.32, 8.018], [3.392, 3.918, 1.825]], "Si": [[4.151, 3.725, 3.233], [7.744, 6.602, 4.625], [2.967, 8.285, 2.59], [0.772, 2.463, 1.409], [9.513, 3.239, 6.304], [4.648, 3.762, 7.689], [4.705, 1.527, 5.373]], "Ti": [[7.493, 1.829, 1.03], [2.988, 8.5, 5.759]]}}, "run_times": ["a learned potential's quench at 7 K/ps in LAMMPS, 4 melts to a run, 4 runs (399 atoms): 2,547 to 2,585 s each on 4 vCPUs (AMD EPYC).", "a learned potential's quench of 6 small cells in LAMMPS (80 atoms): 162 s on 4 vCPUs (AMD EPYC).", "r²SCAN relaxation, 6 runs (77 to 80 atoms): 14 to 54 s each on 16 vCPUs (AMD EPYC, Intel Xeon).", "r²SCAN single point, 6 runs (77 to 80 atoms): 4 to 8 s each on 16 vCPUs (AMD EPYC, Intel Xeon).", "HSE06 single point, 6 runs (77 to 80 atoms): 11 to 18 s each on 16 vCPUs (AMD EPYC)."]}